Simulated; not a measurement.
{"property": "segregation of a dopant, solute or vacancy to a planar fault", "host": "Ge", "host_structure": "diamond-cubic", "fault": "intrinsic stacking fault on (1 1 1)", "guest": "interstitial Pd, neutral", "series": ["Interstitials at the intrinsic stacking fault on (1 1 1) in diamond-cubic Ge"], "definition": "A segregation energy is that of the cell with the guest at a site, less that with it at the reference, 11.6 Å from the fault's middle. A negative one means that the fault binds the guest. The record is for this charge alone, which needn't be the stable one.", "method": "r²SCAN in VASP 6.6.1, with plane waves and PAW, in a fixed periodic cell of 192 sites, in which the faults lie 26 Å apart and the guest 13.9 Å from its images. The learned potential PET-MAD, which knows no charge, relaxed 16 starts, in the empty spheres and bonds near the fault and far from it. r²SCAN relaxed every atom from 10 starts, among them the potential's lowest forms, shaken and without symmetry. It took the PAW files Ge and Pd, and our own optimiser moved the atoms. Any Bader charges are critic2's, on VASP's grid, and any moments are within the PAW spheres. The plane waves had a cutoff of 350 eV, with Gaussian smearing of 0.01 eV, and energies are taken to zero width. The k-mesh was 2×2×1, shifted off Γ. Each final structure was run with and without spin, unless it had closed shells and a gap of over 0.4 eV, and the lower state kept. HSE06 and PBEsol repeated the main sites as single points on r²SCAN's structures, at 350 and 350 eV. The structures were scaled by 1.004 for PBEsol, which brings the pure host to that functional's own volume. HSE06 began from r²SCAN's spin, at the one k-point (¼, ¼, ¼) and with a coarser grid for the orbitals, and its energies add r²SCAN's change from those to its own mesh and grid. There is no spin–orbit coupling, and no vibration or temperature. Neighbours are listed out to 3.00 Å, or to 1.22 times the nearest one's distance if that is more. The clean fault's and the perfect crystal's values are from smaller cells, with their own meshes and cutoffs.", "known_errors": "No segregation energy has been checked against a measurement. Wider or longer cells moved ten guests' energies by 0.003 eV (3%) on average, and at most by 0.019. A search with about three times the starts, and harder shakes, changed one of 32 cases drawn at random by over 0.01 eV: an interstitial H, by 0.08. None of those guests had a lone pair. Any checks and tests that are quoted were made in another program, our DFT code, on like cells. On 33 cases in semiconductors, the two programs' segregation energies differed on average by 0.005 eV (2%) in r²SCAN and 0.004 (2%) in HSE06, and at most by 0.04 of 1.5 eV.", "segregation_energy_on_the_lowest_site_found_in_the_fault's_own_layers_eV": {"r2SCAN": -0.223, "HSE06": -0.185, "PBEsol": -0.181}, "agreement": "The methods agree on the sign. They span 0.042, or 21% of their mean size.", "sites": [{"height_ang": -0.01, "segregation_energy_eV": {"r2SCAN": -0.223, "HSE06": -0.185, "PBEsol": -0.181}, "r2SCAN": {"neighbours_ang": "6 Ge at 2.489", "bader_charge_e": -0.4, "gap_on_a_mesh_that_misses_the_band_edges_eV": 0.69}}, {"height_ang": -1.64, "segregation_energy_eV": {"r2SCAN": -0.047}, "r2SCAN": {"neighbours_ang": "2 Ge at 2.463, 2 Ge at 2.487, 2 Ge at 2.497", "bader_charge_e": -0.4, "gap_on_a_mesh_that_misses_the_band_edges_eV": 0.73}}, {"height_ang": 1.67, "segregation_energy_eV": {"r2SCAN": 0.049}, "r2SCAN": {"neighbours_ang": "3 Ge at 2.648, 3 Ge at 2.661, 3 Ge at 3.126, 3 Ge at 3.157", "bader_charge_e": -0.2, "gap_on_a_mesh_that_misses_the_band_edges_eV": 0.79}}, {"height_ang": -3.07, "segregation_energy_eV": {"r2SCAN": -0.097}, "r2SCAN": {"neighbours_ang": "1 Ge at 2.467, 2 Ge at 2.473, 3 Ge at 2.514", "bader_charge_e": -0.4, "gap_on_a_mesh_that_misses_the_band_edges_eV": 0.73}}, {"height_ang": 11.5, "segregation_energy_eV": {"r2SCAN": 0.008}, "r2SCAN": {"neighbours_ang": "3 Ge at 2.487, 3 Ge at 2.493", "bader_charge_e": -0.4, "gap_on_a_mesh_that_misses_the_band_edges_eV": 0.85}}, {"height_ang": -11.62, "role": "the reference", "stands_at_eV": 0.0, "r2SCAN": {"neighbours_ang": "3 Ge at 2.473, 3 Ge at 2.541", "bader_charge_e": -0.3, "gap_on_a_mesh_that_misses_the_band_edges_eV": 0.85}}, {"height_ang": -13.12, "segregation_energy_eV": {"r2SCAN": 0.024}, "r2SCAN": {"neighbours_ang": "4 Ge at 2.486, 2 Ge at 2.490", "bader_charge_e": -0.4, "gap_on_a_mesh_that_misses_the_band_edges_eV": 0.82}}], "relaxation_volume_at_the_reference_from_the_cell's_pressure_r2SCAN_ang3": 14.9, "clean_fault_r2SCAN": {"energy_mJ_per_m2": 77.3, "expansion_along_the_normal_ang": 0.038, "volume_for_each_site_ang3": 22.94}, "perfect_crystal_r2SCAN": {"space_group": "Fd-3m (227)", "unstrained_cell_to_which_the_indices_refer": {"a_ang": 5.68, "b_ang": 5.68, "c_ang": 5.68, "alpha": 90.0, "beta": 90.0, "gamma": 90.0}, "bulk_modulus_at_fixed_shape_and_sites_GPa": 73, "unstrained_gap_on_its_own_denser_mesh_eV": 0.37}, "structures_r2SCAN": {"about": "The atoms are those nearest the guest, in Å from it, with z along the fault's normal.", "cell_ang": [[12.049, -6.957, 0.0], [0.0, 13.913, 0.0], [0.0, 0.0, 26.272]], "at_a_height_of_-0.01_ang": ["Pd 0.000 0.000 0.000", "Ge 2.120 1.224 -0.433", "Ge -2.120 -1.222 0.445", "Ge 0.003 -2.451 -0.432", "Ge -2.122 1.228 -0.432", "Ge -0.004 2.451 0.443", "Ge 2.121 -1.228 0.443", "Ge -2.035 1.175 -2.892", "Ge 0.001 -2.350 -2.892", "Ge 2.034 1.174 -2.893", "Ge -2.033 -1.173 2.904", "Ge 0.000 2.350 2.903", "Ge 2.035 -1.174 2.903", "Ge -1.999 -1.155 -3.699", "Ge -0.001 2.308 -3.699", "Ge 1.998 -1.155 -3.699", "Ge -1.997 1.155 3.710", "Ge 0.001 -2.307 3.710", "Ge 1.999 1.155 3.710"], "at_the_reference": ["Pd 0.000 0.000 0.000", "Ge 0.742 -2.042 -1.178", "Ge -1.398 1.665 -1.178", "Ge 0.748 0.433 2.318", "Ge 0.737 -1.983 1.406", "Ge -1.356 -0.782 -2.002", "Ge -1.349 1.630 1.406", "Ge 2.649 1.531 -1.085", "Ge 2.717 -0.792 -1.947", "Ge 0.671 2.751 -1.946", "Ge 2.722 1.572 1.394", "Ge -1.301 -3.086 2.186", "Ge -3.324 0.417 2.186", "Ge -3.330 -1.922 -1.117", "Ge -3.289 -1.898 1.346"]}, "run_times": ["r²SCAN relaxation of the perfect crystal, in VASP (2 atoms): 169 s on 16 vCPUs (AMD EPYC).", "r²SCAN relaxation of a fault, with single points of it and of the perfect crystal, in VASP (16 atoms): 243 s on 32 vCPUs (AMD EPYC).", "a search of a guest's sites and forms on the learned potential PET-MAD (192 atoms): 165 s on 16 vCPUs (AMD EPYC).", "r²SCAN runs of the wide cell without a guest, in VASP, 2 runs (192 atoms): 481 to 1,916 s each on 32 vCPUs (Intel Xeon).", "r²SCAN relaxation and single point of a guest at one site, in VASP, 10 runs (193 atoms): 1,294 to 7,929 s each on 32 vCPUs (AMD EPYC, Intel Xeon).", "HSE06 single points on r²SCAN's structures, in VASP, 2 runs (193 atoms): 2,615 to 2,856 s each on 32 vCPUs (Intel Xeon).", "PBEsol search for the perfect crystal's volume, in VASP (2 atoms): 15 s on 16 vCPUs (AMD EPYC).", "PBEsol single points on r²SCAN's structures, in VASP, 2 runs (193 atoms): 251 to 1,128 s each on 32 vCPUs (AMD EPYC)."]}